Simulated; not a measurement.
{"property": "binding of a point defect to a dislocation", "host": "Mo", "host_structure": "bcc", "dislocation": "1/2⟨111⟩ 71° mixed dislocation", "burgers_vector": "1/2⟨111⟩, 2.71 Å long", "line": "⟨111⟩", "glide_plane": "{110}", "defect": "Ag in place of Mo", "series": ["Substitutes for Mo, and its vacancy, at the 1/2⟨111⟩ 71° mixed dislocation in Mo, by defect", "Ag in place of Mo at the dislocations of Mo, by dislocation", "Substitutional Ag at the 1/2⟨111⟩ 71° mixed dislocation in bcc elements, by host"], "definition": "The defect's energy in the perfect crystal less that at its best place found at the core, each over the same cell without it, so that a positive value means attraction. The defect is defined by the atoms added and removed, and may take any shape.", "cell": "A periodic cell of 609 atoms, 8.1 Å long along the line, has two straight dislocations of opposite sign. Each lies 22 Å from the nearest other, and the cell was strained to cancel its mean normal stresses across the line, which leaves shear stresses of up to 0.6 GPa. One dislocation takes the defect.", "method": "Plane-wave PAW DFT in our DFT code, at 0 K, with no vibrations or spin–orbit coupling. Every run has a cutoff of 330 eV (the middle of its fade, and below the program's default for many elements) and Gaussian smearing of 0.25 eV. PBEsol relaxed the structures, at its own lattice. The values in r²SCAN and RPBE are single points on those, scaled to each one's own volume. Each supercell's energy follows our DFT code's search for lower electronic states, magnetic ones included. The reference is a perfect supercell of 216 atoms with the same length along the line. Forces are under 0.02 eV/Å, with the atoms over 11 Å across the line from the defect held, on a 1×1×2 k-mesh that is shifted by a quarter step. Half-shifted meshes of 2×2×8 and 3×3×8 in the two cells, run from the same moments with no new search, change PBEsol's binding by +0.03 eV, which is added to each method's value. They also decide between places within 0.08 eV.", "search": "At the core the learned potential PET-MAD made 33 relaxations, from unlike sites and from random leaps. DFT relaxed 5 structures: the lowest of those and some sites picked for their strain or bonding. The perfect crystal was searched likewise, with 1 in DFT.", "known_errors": "This kind of calculation narrowly missed its check against measurements. r²SCAN gave 9 of 13 bindings within a factor of 1.5 (median error 18%), while H in Al, N in Fe, O in Ta and Ag in Al were 36 to 70% too weak. Differences between like cases had 13 of 16 signs right, but a median error of 53%, where 50% was allowed. That covers only the hosts Al, Fe, Ni, Cu, Ag, Ta and W. In a test with embedded-atom potentials, this cell bound a vacancy 9% more strongly in W and 9% more strongly in Fe than a cell over twice as wide. In 5 DFT repeats, a line at least half as long again changed the binding by 0.015 eV (3%) on average. In 11 random cases, a search twice as wide and from another seed changed none by over 0.03 eV (3%). On nine bindings in Al, Cu, Mo and W, eight of them in smaller cells, r²SCAN in VASP differed by 0.012 eV (2%) on average, and by at most 0.035 eV (9%). On 27 in Al, Nb and Ta it differed by 0.029 eV (4%) on average, and most for Fe, whose moments differed too: by 0.12 eV (14%) in Ta, and by 0.23 eV in Nb, where our DFT code found no binding. In 58 tests of r²SCAN, PBEsol and RPBE on small cells, these settings gave forces within 0.5% of those at 600 eV with the default cores.", "binding_energy_eV": {"PBEsol": 0.86, "r²SCAN": 0.95, "RPBE": 0.91}, "agreement": "All find attraction. They span 0.09 eV, or 10% of their mean size.", "by_place": {"about": "PBEsol's binding at each unlike place that it relaxed, on the relaxations' mesh, plus the finer meshes' change of the best place's binding. So the other rows can be 0.1 eV off.", "columns": ["x from the core's middle (Å)", "y", "the clean site's volume (% over the crystal's)", "nearest atoms", "binding (eV)"], "rows": [[-1.2, 1.9, 12.4, "13 Mo at 2.69–3.36 Å", 0.86], [-1.1, -0.4, -3.4, "12 Mo at 2.56–3.14 Å", 0.51], [1.2, -0.4, -3.1, "12 Mo at 2.56–3.15 Å", 0.49], [-18.5, 0.2, 0.0, "14 Mo at 2.76–3.10 Å", 0.08, "between the dislocations"], [0.0, -2.8, -4.9, "14 Mo at 2.66–3.05 Å", 0.02]]}, "structures_in_PBEsol": {"about": "Of the main states. Atoms are given in Å from the guest, with z along the line, and at the core y normal to {110}. The crystal's nearest neighbours are 2.71 Å apart. A Löwdin charge depends on its basis, and suits only a comparison of the two places.", "clean_core": {"atoms_unlike_the_crystal's_by_common_neighbour_analysis_in_2.71_ang_of_line": {"other": 4}}, "at_the_core": {"ang_from_the_core's_middle": 2.2, "side": "away from the extra half-plane (stretched)", "clean_site's_Voronoi_volume_percent_over_the_crystal's": 12.4, "nearest_atoms": "13 Mo at 2.69–3.36 Å", "ang_off_its_site": 0.31, "host_atoms_that_moved_over_0.3_bonds": 0, "Lowdin_charge_e": 0.51, "moment_added_to_the_cell_muB": 0.0, "atoms": ["Ag 0.00 0.00 0.00", "Mo 1.36 2.17 -0.84", "Mo 0.02 -2.42 -1.27", "Mo -0.35 0.02 2.75", "Mo 0.07 -2.36 1.46", "Mo -1.54 2.18 0.91", "Mo -0.30 -0.08 -2.83", "Mo 1.27 2.07 1.90", "Mo 2.89 0.01 1.17", "Mo -1.47 2.11 -1.80", "Mo -3.07 0.08 -1.04", "Mo -2.27 -2.22 0.63", "Mo 2.87 0.03 -1.56", "Mo 2.35 -2.37 -0.42", "Mo -3.08 0.10 1.68", "Mo -2.29 -2.25 -2.09", "Mo 2.36 -2.37 2.30"]}, "in_the_perfect_crystal": {"nearest_atoms": "14 Mo at 2.76–3.10 Å", "ang_off_its_site": 0.0, "host_atoms_that_moved_over_0.3_bonds": 0, "Lowdin_charge_e": 0.55, "moment_added_to_the_cell_muB": 0.0, "atoms": ["Ag 0.00 0.00 0.00", "Mo 0.01 0.00 -2.76", "Mo -0.01 0.00 2.76", "Mo -1.31 -2.26 0.92", "Mo 1.31 2.26 -0.92", "Mo -2.61 0.00 -0.92", "Mo 2.61 0.00 0.92", "Mo 1.31 -2.27 -0.92", "Mo -1.31 2.27 0.92", "Mo 1.26 -2.18 1.79", "Mo -1.26 2.18 -1.79", "Mo -1.26 -2.19 -1.79", "Mo 1.26 2.19 1.79", "Mo -2.53 0.00 1.79", "Mo 2.53 0.00 -1.79"]}}, "run_times": ["PBEsol relaxation of the host alone in the dipole's cell, with a search for lower electronic states, in our DFT code (609 atoms): 175 s on one H200.", "a search of a defect's sites and shapes, with the learned potential PET-MAD, 2 runs (216 to 609 atoms): 79 to 82 s each on 16 vCPUs (AMD EPYC, Intel Xeon).", "PBEsol relaxation of the defect in the dipole's cell, with a search for lower electronic states, in our DFT code, 4 runs (609 atoms): 170 to 179 s each on one H200.", "PBEsol relaxation of the defect in the dipole's cell, with a search for lower electronic states, in our DFT code (609 atoms): 175 s on one H100.", "PBEsol single point of the host alone in the dipole's cell, on a finer mesh, in our DFT code (609 atoms): 94 s on one H100.", "PBEsol single point of the defect in the dipole's cell, on a finer mesh, in our DFT code (609 atoms): 88 s on one H200.", "r²SCAN single point of the defect in the dipole's cell, with a search for lower electronic states, in our DFT code (609 atoms): 250 s on one H200.", "r²SCAN single point of the host alone in the dipole's cell, with a search for lower electronic states, in our DFT code (609 atoms): 256 s on one H100.", "RPBE single point of the defect in the dipole's cell, with a search for lower electronic states, in our DFT code (609 atoms): 150 s on one H200.", "RPBE single point of the host alone in the dipole's cell, with a search for lower electronic states, in our DFT code (609 atoms): 140 s on one H200.", "PBEsol relaxation of the host alone in the perfect supercell, with a search for lower electronic states, in our DFT code (216 atoms): 694 s on 16 vCPUs (AMD EPYC).", "PBEsol relaxation of the defect in the perfect supercell, with a search for lower electronic states, in our DFT code (216 atoms): 746 s on 16 vCPUs (AMD EPYC).", "PBEsol single point of the host alone in the perfect supercell, on a finer mesh, in our DFT code (216 atoms): 24 s on one H100.", "PBEsol single point of the defect in the perfect supercell, on a finer mesh, in our DFT code (216 atoms): 27 s on one H200.", "r²SCAN single point of the defect in the perfect supercell, with a search for lower electronic states, in our DFT code (216 atoms): 1,266 s on 16 vCPUs (AMD EPYC).", "r²SCAN single point of the host alone in the perfect supercell, with a search for lower electronic states, in our DFT code (216 atoms): 1,395 s on 16 vCPUs (AMD EPYC).", "RPBE single point of the defect in the perfect supercell, with a search for lower electronic states, in our DFT code (216 atoms): 950 s on 16 vCPUs (AMD EPYC).", "RPBE single point of the host alone in the perfect supercell, with a search for lower electronic states, in our DFT code (216 atoms): 748 s on 16 vCPUs (AMD EPYC)."]}